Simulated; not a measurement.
{"formula": "CuCoZrS4", "space_group": "Imma", "property": "orbital make-up of the electronic states", "method": {"name": "r²SCAN, with Löwdin's projections of the states", "program": "our DFT code", "known_error": "In our tests on 61 crystals, our DFT code and VASP agreed within 0.05 eV on a centre and 1 point on a share nine times in ten, but another choice of orbitals often changes a share by 10 to 60% of itself, and typically moves a centre by 0.1 eV, or by 0.3 for an early metal's d and 0.7 for a metal's p."}, "notes": ["Our DFT code projects the states on free atoms' orbitals, made orthogonal by Löwdin's method, and our own script averages over energy, so counts and shares are approximate.", "A shell's centre is the mean energy of the middle 80% of its filled states, over all its element's atoms, and its marks are the means around their 10% and 90% points. Its count includes its share of the bonds, so a formally empty shell has one too.", "Energies are from the valence-band top, and states are counted down to −12 eV, or −17 for Zr 4d and S 3p. A shell may have gaps between its marks, so its centre is a mean and needn't be a level. Weight in a distant band can pull a mark far out, and the centre too.", "The shares of the highest filled and the lowest empty state are means over any states that are degenerate with them. Those within 0.3 eV can differ, since a flatter band nearby can outweigh that state.", "The rest of the states lies in shells that aren't named, such as most elements' outer s, or in no orbital, as between the atoms. Most metals' empty p shells aren't projected on, so their neighbours' counts and shares take in part of that weight.", "The remaining notes are on the crystal's structure and ground state.", "r²SCAN puts Cu's and Ag's filled d levels too high, so such a compound's gap is typically 0.6 to 1.1 eV too narrow, and can close."], "structure": {"cell": {"a": 7.125, "b": 7.084, "c": 9.916}, "sites": [["Cu", "4e", 0, 0.25, 0.6193], ["Co", "4a", 0, 0, 0], ["Zr", "4c", 0.25, 0.25, 0.25], ["S", "8h", 0, -0.0029, 0.2359], ["S", "8i", 0.2181, 0.25, 0.9937]], "relaxed_in": "r²SCAN", "starting_structure": "a guess, made by putting other elements into a structure that a learned potential had relaxed, and scaling its cell"}, "values": {"filled_shells": {"Cu 3d": {"electrons_per_atom": 9.7, "centre_eV": -2.13, "lower_mark_eV": -4.0, "upper_mark_eV": -0.9}, "Co 3d": {"electrons_per_atom": 7.6, "centre_eV": -1.99, "lower_mark_eV": -4.1, "upper_mark_eV": -0.8}, "Zr 4d": {"electrons_per_atom": 2.6, "centre_eV": null, "lower_mark_eV": null, "upper_mark_eV": -1.2}, "S 3p": {"electrons_per_atom": 4.7, "centre_eV": -3.66, "lower_mark_eV": -5.6, "upper_mark_eV": -1.1}}, "shares_within_0.3_eV_of_the_valence_band_top_percent": {"S 3p": 58, "Cu 3d": 25, "Co 3d": 11, "Zr 4d": 3, "the rest": 3}, "shares_within_0.3_eV_of_the_conduction_band_bottom_percent": {"Co 3d": 52, "S 3p": 22, "Zr 4d": 14, "Cu 3d": 3, "the rest": 9}, "shares_of_the_highest_filled_state_percent": {"S 3p": 71, "Cu 3d": 27, "the rest": 2}, "shares_of_the_lowest_empty_state_percent": {"Co 3d": 58, "S 3p": 18, "Zr 4d": 9, "Cu 3d": 4, "the rest": 11}}, "ground_state": {"method": "r²SCAN", "program": "our DFT code", "energy_above_hull_meV_per_atom": 71, "magnetic_order": "none"}, "notes_on_the_results": {"notes": ["Part of Zr 4d lies far down, among the s bands, which pull its lower mark down to −11.3 eV, and can pull its centre too, which comes out at −4.19 eV, so neither is given as a value."]}, "run_times": {"this_property": ["Our DFT code, r²SCAN single point with density of states (14 atoms, 6×6×6 k-mesh, 11×11×11 k-mesh for the density of states): 37 s on 16 vCPUs (AMD EPYC)."]}}